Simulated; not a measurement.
{"property": "local vibrational modes of a defect", "host": "Hf₀.₅Zr₀.₅O₂ in hafnia's polar orthorhombic form, with Hf and Zr in alternate (001) planes", "formula": "HfZrO4", "defect": "C on a site of O paired with Ti on a site of Hf", "symbol": "C_O–Ti_Hf", "charge": "+2", "space_group_of_the_host": "Pc", "series": ["Local modes of C on a site of O paired with another defect, in Hf₀.₅Zr₀.₅O₂ in hafnia's polar orthorhombic form, with Hf and Zr in alternate (001) planes", "Local modes of C_O–Ti_Hf in Hf₀.₅Zr₀.₅O₂ in hafnia's polar orthorhombic form, with Hf and Zr in alternate (001) planes, by charge", "Local modes of C_O–Ti_Hf(+2) across hosts"], "method": "Every value is calculated by DFT, and not measured, in the plane-wave PAW program VASP 6.6.1, and is in the meta-GGA r²SCAN unless it's under another method's name. The cell has 96 sites, on the lattice of r²SCAN in our DFT code, with one mean-value k-point, a cutoff of 500 eV and the PAW files C_GW_new, Hf_sv_GW, O_GW_new, Ti_sv_GW and Zr_sv_GW. Its charge has a uniform background, and its forces no correction for that. Each run began with a rough one in PBEsol, from neutral atoms, whose mismatch in charge can set off a BRMIX warning there. The form and spin that it starts from were the lowest at this charge in HSE06, in a search of many sites, shapes and spins in our DFT code, on an earlier build, in which this charge is stable for some Fermi levels. That leaves out states whose carrier spreads into the host's bands. Such a search misses a lower form in about 4% of cases. r²SCAN relaxed that start, and moved the light atom (C#1) by ±0.02 Å along three axes. The other force constants began as the perfect supercell's in r²SCAN, with guessed springs for new bonds. Those that a local mode needs were then calculated, by further moves along it, until at least 95% of it lay along calculated moves. That analysis is by our own code. To compare methods, the screened hybrid HSE06 and the GGAs PBEsol and RPBE were each set to relax the defect in that cell, and to move it there along the highest of those modes, up to three (only the highest of a degenerate set), allowing for a small change in their shape. All keep that one lattice. Each method's own would change its values. There is no dispersion term, spin–orbit coupling, temperature or zero-point expansion of the lattice.", "lab_check": "For modes of heavier atoms, r²SCAN passed a check against 45 measured lines in semiconductors, with none in an oxide. It found no mode for one. Its harmonic values of the rest were 2.0% off on average and 9% at worst, and its changes between defects in one host were 8% off, with the right sign in 269 of the 270 that were over 3%. HSE06 was about 2% off, and PBEsol and RPBE 3 to 4% too low. Over both H and heavier atoms, 45 isotope shifts were 4.6% off. Most of the measured lines were read in abstracts, reviews and tables, and no mode in a gap of the host's bands was among them.", "known_error": "In 95 defects in oxides, nitrides and other crystals with wide gaps, a cell of about twice this size changed local modes by 0.5% on average and 2.6% at most, but for one that relaxed otherwise. A 2×2×2 k-mesh changed those of about 120 defects by 0.2% on average and 3% at most. Harder PAW files at 950 eV changed 115 defects' modes by 0.5% on average and 7% at most. Moving every atom changed three defects' by at most 0.2%. A mode near a band's edge can count as local in one cell and not in another, and one can be missed if it's weakly localised, above all in a gap, or if it lies mostly on a displaced neighbour. Under 1,000 cm⁻¹ HSE06's values, which come from its forces, are now and then rough. ", "definitions": "A local mode here lies outside the perfect crystal's phonon bands (over 1% above their top, or in a gap and 2.5% clear of them), and has at least 30% of its kinetic energy on the light atoms and their neighbours. The defect's other atoms may have modes of their own, which are given apart, and only where they were calculated and lie over 2% above the bands. The point group is that of the atoms within about 3 Å of the defect, to 0.05 Å. Modes that it makes degenerate are given as one, at their mean, since the cell's shape and its k-points can split them, and can lower the point group too. Wavenumbers are harmonic unless they're called anharmonic, and are for each element's commonest isotope. Whether a mode shows in infrared absorption or Raman scattering isn't calculated. A light atom's force constants and own wavenumbers are with every other atom held, along its three principal axes, and aren't lines of a spectrum. Its quartiles are those of the wavenumbers among which its kinetic energy along that axis is shared once all atoms move. Inside the host's bands these are rough, since they rest mostly on the perfect crystal's force constants, and are no sharp lines. A small v is a vacancy.", "structure_in_r²SCAN": {"shape": "One C lies between the sites, with 2 O at 1.46 to 1.47 Å, 1 Ti at 1.97 Å and 1 Hf at 2.32 Å. One Ti lies 0.39 Å from a 7-fold site of Hf, with 6 O at 1.95 to 2.20 Å and 1 C at 1.97 Å. A 3-fold site of O is empty, 1.22 Å from the C and 2.39 Å from the Ti. Those two atoms are 1.97 Å apart.", "point_group": "C1", "atoms_Å": {"C#1": "0.000 0.000 0.000", "O#2": "-1.294 -0.204 -0.645", "O#3": "-0.347 0.251 1.410", "Ti#4": "-0.951 1.724 -0.109", "Hf#5": "1.793 -1.478 -0.035"}, "largest_force_left_eV/Å": 0.006}, "electrons_in_r²SCAN": {"net_spin_μB": 0, "least_gap_within_one_spin_at_the_k_point_eV": 2.34, "energies_of_other_net_spins_above_it_unrelaxed_eV": {"2 μB": 1.93}}, "top_of_the_host's_phonon_bands_in_r²SCAN": "784 cm⁻¹, from the force constants of a perfect cell of 144 sites. Those lack the long-range field of the longest longitudinal optical waves, which may lie higher, or in a gap. Without that field a gap among the optical bands can also close, and a mode in it then isn't listed.", "local_modes": [{"r²SCAN_wavenumber_cm⁻¹": 953, "degeneracy": 1, "lies": "22% above the host's phonon bands", "shares_of_its_kinetic_energy": {"C#1": 0.72, "O#2": 0.13, "O#3": 0.1, "Ti#4": 0.02}, "moves_for_a_longest_of_1": {"C#1": "0.90 -0.40 -0.20", "O#2": "-0.35 -0.09 -0.10", "O#3": "-0.16 -0.02 0.27", "Ti#4": "-0.03 0.09 -0.01"}, "changes_of_bonds_with_those_moves": {"C#1–O#2": 1.01, "C#1–O#3": 0.76, "C#1–Ti#4": 0.86, "C#1–Hf#5": -0.96}, "isotopes_in_r²SCAN": [{"change": "¹³C in place of ¹²C at C#1", "wavenumber_cm⁻¹": 927, "shift_cm⁻¹": -26.7}], "by_method_cm⁻¹": {"r²SCAN": 953, "HSE06": 998, "PBEsol": 954, "RPBE": 939}, "methods'_range_as_%_of_their_mean": 6.1}], "light_atoms_in_r²SCAN": [{"atom": "C#1", "neighbours_Å": {"O#2": 1.46, "O#3": 1.474, "Ti#4": 1.972, "Hf#5": 2.324}, "principal_axes": [{"axis": "-0.83 0.52 0.17", "force_constant_eV/Å²": 31.9, "own_wavenumber_cm⁻¹": 850, "quartiles_cm⁻¹": [730, 950, 950]}, {"axis": "0.49 0.57 0.66", "force_constant_eV/Å²": 16.1, "own_wavenumber_cm⁻¹": 603, "quartiles_cm⁻¹": [320, 680, 760]}, {"axis": "-0.25 -0.63 0.74", "force_constant_eV/Å²": 15.8, "own_wavenumber_cm⁻¹": 598, "quartiles_cm⁻¹": [370, 650, 750]}]}], "bonds_by_method_Å": {"mean from C#1 to O#2 and O#3": {"r²SCAN": 1.467, "HSE06": 1.446, "PBEsol": 1.459, "RPBE": 1.475}}, "host_crystal": {"primitive_cell_Å": ["0.0000 5.0511 0.0000", "-0.0077 0.0000 5.0781", "5.2654 0.0000 -0.0080"], "supercell_matrices": {"96 sites": [[0, 0, 2], [1, 2, 0], [-2, 0, 1]]}}, "run_times": ["r²SCAN relaxation, force constants and local modes, in VASP, in the small cell (96 atoms): 4,407 s on 16 vCPUs (AMD EPYC).", "HSE06 relaxation and displacements, in VASP, in the small cell (96 atoms): 6,894 s on 32 vCPUs (AMD EPYC).", "PBEsol relaxation and displacements, in VASP, in the small cell (96 atoms): 799 s on 16 vCPUs (AMD EPYC).", "RPBE relaxation and displacements, in VASP, in the small cell (96 atoms): 1,607 s on 16 vCPUs (AMD EPYC).", "r²SCAN single point at another spin, in VASP, in the small cell (96 atoms): 397 s on 16 vCPUs (AMD EPYC)."]}